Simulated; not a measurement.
{"formula": "Ra2RhNbO6", "space_group": "Fm-3m", "property": "orbital make-up of the electronic states", "method": {"name": "r²SCAN, with Löwdin's projections of the states", "program": "our DFT code", "known_error": "In our tests on 61 crystals, our DFT code and VASP agreed within 0.05 eV on a centre and 1 point on a share nine times in ten, but another choice of orbitals often changes a share by 10 to 60% of itself, and typically moves a centre by 0.1 eV, or by 0.3 for an early metal's d and 0.7 for a metal's p."}, "notes": ["Our DFT code projects the states on free atoms' orbitals, made orthogonal by Löwdin's method, and our own script averages over energy, so counts and shares are approximate.", "A shell's centre is the mean energy of the middle 80% of its filled states, over all its element's atoms, and its marks are the means around their 10% and 90% points. Its count includes its share of the bonds, so a formally empty shell has one too.", "What a shell has below the lowest energy that is counted, as in the 2s bands of N, O and F, is left out, so its count can be short.", "Energies are from the valence-band top, and states are counted down to −12 eV. A shell may have gaps between its marks, so its centre is a mean and needn't be a level. Weight in a distant band can pull a mark far out, and the centre too.", "The shares of the highest filled and the lowest empty state are means over any states that are degenerate with them. Those within 0.3 eV can differ, since a flatter band nearby can outweigh that state.", "The rest of the states lies in shells that aren't named, such as most elements' outer s, or in no orbital, as between the atoms. Most metals' empty p shells aren't projected on, so their neighbours' counts and shares take in part of that weight.", "The empty d shell of Ra is projected on for the shares, and not for the counts.", "The d shell of Ra is wide enough to take in part of the neighbours' states, so its weight in the filled states can be too high.", "The values leave out spin–orbit coupling.", "The remaining notes are on the crystal's structure and ground state.", "Nearly all the compounds of Ra from which the hull is built are copies of like elements' compounds, so a missing competing phase is likelier than usual.", "In our tests on compounds of Rh, Ir, Pd, Pt or Au with oxygen or a halogen, the gap in r²SCAN was typically 30 to 50% narrower than HSE06's, which may itself be too wide."], "structure": {"cell": {"a": 8.201}, "sites": [["Ra", "8c", 0.25, 0.25, 0.25], ["Rh", "4a", 0, 0, 0], ["Nb", "4b", 0.5, 0.5, 0.5], ["O", "24e", 0.2552, 0, 0]], "relaxed_in": "r²SCAN", "starting_structure": "a guess, made by putting other elements into another crystal's structure, with its cell estimated from like compounds, by learned potentials and a fit to DFT's volumes"}, "values": {"filled_shells": {"Rh 4d": {"electrons_per_atom": 7.3, "centre_eV": -2.45, "lower_mark_eV": -5.5, "upper_mark_eV": -0.2}, "Nb 4d": {"electrons_per_atom": 2.7, "centre_eV": -4.43, "lower_mark_eV": -7.1, "upper_mark_eV": -2.1}, "O 2p": {"electrons_per_atom": 5.1, "centre_eV": -3.17, "lower_mark_eV": -5.7, "upper_mark_eV": -1.2}}, "shares_within_0.3_eV_of_the_valence_band_top_percent": {"Rh 4d": 53, "O 2p": 44, "Ra 6d": 2, "the rest": 2}, "shares_within_0.3_eV_of_the_conduction_band_bottom_percent": {"Rh 4d": 60, "Nb 4d": 15, "O 2p": 14, "the rest": 12}, "shares_of_the_highest_filled_state_percent": {"Rh 4d": 52, "O 2p": 45, "Ra 6d": 1, "the rest": 1}, "shares_of_the_lowest_empty_state_percent": {"Rh 4d": 63, "Nb 4d": 17, "O 2p": 9, "Ra 6d": 1, "the rest": 11}}, "ground_state": {"method": "r²SCAN", "program": "our DFT code", "energy_above_hull_meV_per_atom": 0, "magnetic_order": "none"}, "run_times": {"this_property": ["Our DFT code, r²SCAN single point with density of states, 2 runs (10 atoms, 6×6×6 k-mesh, 12×12×12 k-mesh for the density of states): 8 to 13 s each on 16 vCPUs (Intel Xeon).", "Of these, the runs added for the analysis of the shells (methods run: r²SCAN) used 3.5 vCPU-minutes.", "Of these, the runs added for the analysis of the band edges (methods run: r²SCAN) used 2.1 vCPU-minutes.", "A calculation may also rest on runs that weren't added for it."]}}